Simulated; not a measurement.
{"series": "Reactions of SnCl2 in the gas: exchange at Sn–Cl", "what_changes": "the other molecule", "about": "These values are gathered from the members' own records, and the series may have further members that aren't given here. A pair of members is compared in the methods that have both. The methods disagree on it if two put it in opposite orders, each by more than any stated margin, and it's otherwise too close to tell if one is within that margin. Signs are counted likewise. A percentage is null where the mean size is within the margin. Agreement between methods doesn't show that they're right.", "quantities": [{"quantity": "the reaction's enthalpy at 298 K, in kJ/mol", "methods_and_checks": ["Single points in def2-TZVPD in PySCF, on ωB97X-D3(BJ) structures (or in a few cases ωB97X-V's) that the learned potential OrbMol-v2 proposed, with harmonic thermal terms. Each is one reaction of free molecules in the gas, which was listed by rule, and the pair may react faster in another way. Against measurements on small molecules, ωB97M-V missed three of our five marks. Its reaction enthalpies are off by 7 kJ/mol on average (8%) in 27 cases with no transition metal, which passed, and by 20 (24%) in 14 with one, which missed. Its 16 rates of abstraction are off threefold on average, which passed. Its 12 other rates are off twentyfold, and their changes between like cases by 106%, which missed. The worst are its only two of transition metals: Ti(NMe2)4 with NH3 is ten million times too slow, for no known reason, and Fe(CO)4 with H2, which changes spin, 20,000 times too fast. Its 20 activation energies are off by 7 kJ/mol (42%), which missed. In that order CCSD(T), which lacks that Ti case, is off by 6%, 16%, elevenfold, eightfold and 21%. Four more cases have no calculated rate. Nearly all the rates are of silanes and germanes, and none is of Mo, W, Ru, Rh or Ir, nor of an exchange between centres, a silylation, an addition to an oxo or a transfer of O."], "members": [{"member": "SnCl2 + (CH3)2NNH2 → Sn(CH3N(CH3)NH)Cl + HCl", "ωB97M-V": 69.4, "PW6B95-D3(BJ)": 74.6, "PBE0-D3(BJ)": 72.1, "r²SCAN-D4": 69.4}, {"member": "SnCl2 + (CH3)3CNH2 → Sn((CH3)3CNH)Cl + HCl", "ωB97M-V": 72.8, "PW6B95-D3(BJ)": 75.9, "PBE0-D3(BJ)": 74.2, "r²SCAN-D4": 72.2}, {"member": "SnCl2 + Al(C2H5)3 → Sn(C2H5)Cl + Al(C2H5)2Cl", "note": "Its own record has doubts.", "ωB97M-V": -21.9, "PW6B95-D3(BJ)": -18.4, "PBE0-D3(BJ)": -19.8, "r²SCAN-D4": -18.1}, {"member": "SnCl2 + Al(CH3)3 → Sn(CH3)Cl + Al(CH3)2Cl", "ωB97M-V": -17.3, "PW6B95-D3(BJ)": -12.5, "PBE0-D3(BJ)": -14.5, "r²SCAN-D4": -13.2}, {"member": "SnCl2 + Al(N(CH3)2)3 → Sn(N(CH3)2)Cl + Al(N(CH3)2)2Cl", "note": "Its own record has doubts.", "ωB97M-V": -8.1, "PW6B95-D3(BJ)": -6.6, "PBE0-D3(BJ)": -10.8, "r²SCAN-D4": -13.6}, {"member": "SnCl2 + AlH(CH3)2 → SnHCl + Al(CH3)2Cl", "ωB97M-V": -25.9, "PW6B95-D3(BJ)": -20.0, "PBE0-D3(BJ)": -22.5, "r²SCAN-D4": -21.8}, {"member": "SnCl2 + AlH3 → SnHCl + AlH2Cl", "note": "Its own record has doubts.", "ωB97M-V": -16.5, "PW6B95-D3(BJ)": -11.0, "PBE0-D3(BJ)": -12.9, "r²SCAN-D4": -12.8}, {"member": "SnCl2 + AlI3 → SnClI + AlClI2", "ωB97M-V": -22.2, "PW6B95-D3(BJ)": -23.6, "PBE0-D3(BJ)": -22.9, "r²SCAN-D4": -25.1}, {"member": "SnCl2 + BBr3 → SnBrCl + BBr2Cl", "note": "Its own record has doubts.", "ωB97M-V": -22.5, "PW6B95-D3(BJ)": -23.6, "PBE0-D3(BJ)": -23.4, "r²SCAN-D4": -22.8}, {"member": "SnCl2 + BH3 → SnHCl + BH2Cl", "ωB97M-V": 47.7, "PW6B95-D3(BJ)": 50.7, "PBE0-D3(BJ)": 47.3, "r²SCAN-D4": 51.3}, {"member": "SnCl2 + CH3C(O)OH → Sn(CH3C(O)O)Cl + HCl", "ωB97M-V": -8.3, "PW6B95-D3(BJ)": -2.6, "PBE0-D3(BJ)": 0.3, "r²SCAN-D4": -9.1}, {"member": "SnCl2 + CH3CH(CH3)OH → Sn(CH3CH(CH3)O)Cl + HCl", "ωB97M-V": 47.1, "PW6B95-D3(BJ)": 50.7, "PBE0-D3(BJ)": 52.6, "r²SCAN-D4": 46.7}, {"member": "SnCl2 + CH3CH2OH → Sn(CH3CH2O)Cl + HCl", "ωB97M-V": 47.3, "PW6B95-D3(BJ)": 51.1, "PBE0-D3(BJ)": 52.9, "r²SCAN-D4": 46.6}, {"member": "SnCl2 + CH3OH → Sn(CH3O)Cl + HCl", "ωB97M-V": 48.9, "PW6B95-D3(BJ)": 52.9, "PBE0-D3(BJ)": 54.5, "r²SCAN-D4": 47.8}, {"member": "SnCl2 + CH3SH → Sn(CH3S)Cl + HCl", "ωB97M-V": 35.4, "PW6B95-D3(BJ)": 32.3, "PBE0-D3(BJ)": 29.6, "r²SCAN-D4": 30.8}, {"member": "SnCl2 + Ga(CH3)3 → Sn(CH3)Cl + Ga(CH3)2Cl", "ωB97M-V": 5.3, "PW6B95-D3(BJ)": 8.3, "PBE0-D3(BJ)": 6.4, "r²SCAN-D4": 8.2}, {"member": "SnCl2 + GeH4 → SnHCl + GeH3Cl", "ωB97M-V": 81.1, "PW6B95-D3(BJ)": 85.9, "PBE0-D3(BJ)": 83.9, "r²SCAN-D4": 89.2}, {"member": "SnCl2 + H2O2 → Sn(OOH)Cl + HCl", "note": "Its own record has doubts.", "ωB97M-V": 47.2, "PW6B95-D3(BJ)": 50.9, "PBE0-D3(BJ)": 55.8, "r²SCAN-D4": 41.4}, {"member": "SnCl2 + HBr → SnBrCl + HCl", "note": "Its own record has doubts.", "ωB97M-V": -10.3, "PW6B95-D3(BJ)": -12.5, "PBE0-D3(BJ)": -13.1, "r²SCAN-D4": -11.2}, {"member": "SnCl2 + HCOOH → Sn(HCOO)Cl + HCl", "ωB97M-V": -2.4, "PW6B95-D3(BJ)": 2.8, "PBE0-D3(BJ)": 6.0, "r²SCAN-D4": -3.2}, {"member": "SnCl2 + HI → SnClI + HCl", "note": "Its own record has doubts.", "ωB97M-V": -10.1, "PW6B95-D3(BJ)": -15.7, "PBE0-D3(BJ)": -17.3, "r²SCAN-D4": -13.3}, {"member": "SnCl2 + HN(CH3)2 → Sn(N(CH3)2)Cl + HCl", "ωB97M-V": 72.6, "PW6B95-D3(BJ)": 75.5, "PBE0-D3(BJ)": 72.9, "r²SCAN-D4": 68.9}, {"member": "SnCl2 + In(CH3)3 → Sn(CH3)Cl + In(CH3)2Cl", "ωB97M-V": -6.3, "PW6B95-D3(BJ)": -4.3, "PBE0-D3(BJ)": -6.1, "r²SCAN-D4": -6.0}, {"member": "SnCl2 + N2H4 → Sn(NH2NH)Cl + HCl", "ωB97M-V": 72.1, "PW6B95-D3(BJ)": 77.7, "PBE0-D3(BJ)": 75.5, "r²SCAN-D4": 71.7}, {"member": "SnCl2 + PH3 → Sn(PH2)Cl + HCl", "ωB97M-V": 93.4, "PW6B95-D3(BJ)": 92.3, "PBE0-D3(BJ)": 85.4, "r²SCAN-D4": 92.2}, {"member": "SnCl2 + Si(CH3)3(N(CH3)2) → Sn(N(CH3)2)Cl + SiCl(CH3)3", "ωB97M-V": 17.5, "PW6B95-D3(BJ)": 16.5, "PBE0-D3(BJ)": 13.9, "r²SCAN-D4": 9.9}, {"member": "SnCl2 + Si2Cl6 → Sn(SiCl3)Cl + SiCl4", "ωB97M-V": 32.0, "PW6B95-D3(BJ)": 36.1, "PBE0-D3(BJ)": 37.6, "r²SCAN-D4": 40.8}, {"member": "SnCl2 + Si2H6 → Sn(SiH3)Cl + SiH3Cl", "ωB97M-V": 42.3, "PW6B95-D3(BJ)": 47.8, "PBE0-D3(BJ)": 48.0, "r²SCAN-D4": 52.3}, {"member": "SnCl2 + Si2H6 → SnHCl + SiH3SiH2Cl", "ωB97M-V": 60.8, "PW6B95-D3(BJ)": 67.1, "PBE0-D3(BJ)": 64.5, "r²SCAN-D4": 68.8}, {"member": "SnCl2 + SiF4 → SnClF + SiClF3", "ωB97M-V": 73.0, "PW6B95-D3(BJ)": 77.7, "PBE0-D3(BJ)": 76.3, "r²SCAN-D4": 74.9}, {"member": "SnCl2 + SiH(CH3)3 → SnHCl + SiCl(CH3)3", "ωB97M-V": 30.7, "PW6B95-D3(BJ)": 38.9, "PBE0-D3(BJ)": 35.0, "r²SCAN-D4": 38.2}, {"member": "SnCl2 + SiH2Cl2 → Sn(SiHCl2)Cl + HCl", "ωB97M-V": 129.7, "PW6B95-D3(BJ)": 125.7, "PBE0-D3(BJ)": 119.7, "r²SCAN-D4": 130.9}, {"member": "SnCl2 + SiH2Cl2 → SnHCl + SiHCl3", "ωB97M-V": 51.8, "PW6B95-D3(BJ)": 58.8, "PBE0-D3(BJ)": 55.7, "r²SCAN-D4": 58.1}, {"member": "SnCl2 + SiH2I2 → SnClI + SiH2ClI", "ωB97M-V": -25.7, "PW6B95-D3(BJ)": -27.6, "PBE0-D3(BJ)": -26.4, "r²SCAN-D4": -27.4}, {"member": "SnCl2 + SiH3N(CH3)2 → Sn(N(CH3)2)Cl + SiH3Cl", "ωB97M-V": 33.0, "PW6B95-D3(BJ)": 33.3, "PBE0-D3(BJ)": 30.8, "r²SCAN-D4": 26.6}, {"member": "SnCl2 + SiH4 → Sn(SiH3)Cl + HCl", "ωB97M-V": 135.1, "PW6B95-D3(BJ)": 134.8, "PBE0-D3(BJ)": 125.8, "r²SCAN-D4": 137.8}, {"member": "SnCl2 + SiHCl3 → Sn(SiCl3)Cl + HCl", "ωB97M-V": 127.0, "PW6B95-D3(BJ)": 123.2, "PBE0-D3(BJ)": 116.6, "r²SCAN-D4": 130.1}, {"member": "SnCl2 + Zn(C2H5)2 → Sn(C2H5)Cl + Zn(C2H5)Cl", "ωB97M-V": -9.4, "PW6B95-D3(BJ)": -6.2, "PBE0-D3(BJ)": -8.1, "r²SCAN-D4": -3.4}], "agreement": {"margin": 4.0, "all methods": {"on_each_member's_sign": {"agree": 35, "disagree": 0, "too_close_to_tell": 3}, "on_each_pair's_order": {"agree": 622, "disagree": 10, "too_close_to_tell": 71}}, "PW6B95-D3(BJ) against ωB97M-V": {"on_each_member's_sign": {"agree": 36, "disagree": 0, "too_close_to_tell": 2}, "on_each_pair's_order": {"agree": 639, "disagree": 2, "too_close_to_tell": 62}, "mean_difference": 2.38, "mean_absolute_difference_as_percent_of_the_mean_size": 8.4, "mean_absolute_difference_in_changes_between_members_as_percent_of_their_mean_size": 7.5}, "PBE0-D3(BJ) against ωB97M-V": {"on_each_member's_sign": {"agree": 36, "disagree": 0, "too_close_to_tell": 2}, "on_each_pair's_order": {"agree": 635, "disagree": 2, "too_close_to_tell": 66}, "mean_difference": 0.768, "mean_absolute_difference_as_percent_of_the_mean_size": 9.4, "mean_absolute_difference_in_changes_between_members_as_percent_of_their_mean_size": 10.9}, "r²SCAN-D4 against ωB97M-V": {"on_each_member's_sign": {"agree": 36, "disagree": 0, "too_close_to_tell": 2}, "on_each_pair's_order": {"agree": 627, "disagree": 5, "too_close_to_tell": 71}, "mean_difference": 0.987, "mean_absolute_difference_as_percent_of_the_mean_size": 8.0, "mean_absolute_difference_in_changes_between_members_as_percent_of_their_mean_size": 9.8}}}, {"quantity": "the enthalpy of the fastest path's highest saddle over the free reactants at 298 K, in kJ/mol", "methods_and_checks": ["Single points in def2-TZVPD in PySCF, on ωB97X-D3(BJ) structures (or in a few cases ωB97X-V's) that the learned potential OrbMol-v2 proposed, with harmonic thermal terms. Each is one reaction of free molecules in the gas, which was listed by rule, and the pair may react faster in another way. Against measurements on small molecules, ωB97M-V missed three of our five marks. Its reaction enthalpies are off by 7 kJ/mol on average (8%) in 27 cases with no transition metal, which passed, and by 20 (24%) in 14 with one, which missed. Its 16 rates of abstraction are off threefold on average, which passed. Its 12 other rates are off twentyfold, and their changes between like cases by 106%, which missed. The worst are its only two of transition metals: Ti(NMe2)4 with NH3 is ten million times too slow, for no known reason, and Fe(CO)4 with H2, which changes spin, 20,000 times too fast. Its 20 activation energies are off by 7 kJ/mol (42%), which missed. In that order CCSD(T), which lacks that Ti case, is off by 6%, 16%, elevenfold, eightfold and 21%. Four more cases have no calculated rate. Nearly all the rates are of silanes and germanes, and none is of Mo, W, Ru, Rh or Ir, nor of an exchange between centres, a silylation, an addition to an oxo or a transfer of O."], "members": [{"member": "SnCl2 + Al(C2H5)3 → Sn(C2H5)Cl + Al(C2H5)2Cl", "note": "Its own record has doubts.", "ωB97M-V": -75.2, "PW6B95-D3(BJ)": -73.7, "PBE0-D3(BJ)": -72.4, "r²SCAN-D4": -70.0}, {"member": "SnCl2 + BBr3 → SnBrCl + BBr2Cl", "note": "Its own record has doubts.", "ωB97M-V": -15.2, "PW6B95-D3(BJ)": -16.8, "PBE0-D3(BJ)": -17.5, "r²SCAN-D4": -13.6}, {"member": "SnCl2 + CH3C(O)OH → Sn(CH3C(O)O)Cl + HCl", "ωB97M-V": -2.9, "PW6B95-D3(BJ)": 1.2, "PBE0-D3(BJ)": -1.6, "r²SCAN-D4": -8.6}, {"member": "SnCl2 + CH3SH → Sn(CH3S)Cl + HCl", "ωB97M-V": 14.5, "PW6B95-D3(BJ)": 8.6, "PBE0-D3(BJ)": -4.1, "r²SCAN-D4": -5.7}, {"member": "SnCl2 + GeH4 → SnHCl + GeH3Cl", "ωB97M-V": 93.3, "PW6B95-D3(BJ)": 86.7, "PBE0-D3(BJ)": 82.4, "r²SCAN-D4": 84.5}, {"member": "SnCl2 + HBr → SnBrCl + HCl", "note": "Its own record has doubts.", "ωB97M-V": -11.7, "PW6B95-D3(BJ)": -18.8, "PBE0-D3(BJ)": -30.4, "r²SCAN-D4": -34.7}, {"member": "SnCl2 + HCOOH → Sn(HCOO)Cl + HCl", "ωB97M-V": -0.4, "PW6B95-D3(BJ)": 3.6, "PBE0-D3(BJ)": 0.6, "r²SCAN-D4": -6.3}, {"member": "SnCl2 + HI → SnClI + HCl", "note": "Its own record has doubts.", "ωB97M-V": -4.7, "PW6B95-D3(BJ)": -16.0, "PBE0-D3(BJ)": -27.5, "r²SCAN-D4": -30.1}, {"member": "SnCl2 + PH3 → Sn(PH2)Cl + HCl", "ωB97M-V": 86.2, "PW6B95-D3(BJ)": 78.1, "PBE0-D3(BJ)": 59.6, "r²SCAN-D4": 60.7}, {"member": "SnCl2 + Si(CH3)3(N(CH3)2) → Sn(N(CH3)2)Cl + SiCl(CH3)3", "ωB97M-V": 48.6, "PW6B95-D3(BJ)": 49.5, "PBE0-D3(BJ)": 49.2, "r²SCAN-D4": 48.0}, {"member": "SnCl2 + Si2Cl6 → Sn(SiCl3)Cl + SiCl4", "ωB97M-V": 120.9, "PW6B95-D3(BJ)": 108.1, "PBE0-D3(BJ)": 114.4, "r²SCAN-D4": 124.1}, {"member": "SnCl2 + Si2H6 → Sn(SiH3)Cl + SiH3Cl", "ωB97M-V": 113.9, "PW6B95-D3(BJ)": 101.3, "PBE0-D3(BJ)": 100.7, "r²SCAN-D4": 105.7}, {"member": "SnCl2 + Si2H6 → SnHCl + SiH3SiH2Cl", "ωB97M-V": 72.9, "PW6B95-D3(BJ)": 64.9, "PBE0-D3(BJ)": 60.0, "r²SCAN-D4": 62.7}, {"member": "SnCl2 + SiF4 → SnClF + SiClF3", "ωB97M-V": 55.6, "PW6B95-D3(BJ)": 60.8, "PBE0-D3(BJ)": 62.9, "r²SCAN-D4": 56.4}, {"member": "SnCl2 + SiH(CH3)3 → SnHCl + SiCl(CH3)3", "ωB97M-V": 60.2, "PW6B95-D3(BJ)": 56.8, "PBE0-D3(BJ)": 49.9, "r²SCAN-D4": 51.2}, {"member": "SnCl2 + SiH2Cl2 → Sn(SiHCl2)Cl + HCl", "ωB97M-V": 142.7, "PW6B95-D3(BJ)": 128.1, "PBE0-D3(BJ)": 112.8, "r²SCAN-D4": 114.0}, {"member": "SnCl2 + SiH2Cl2 → SnHCl + SiHCl3", "ωB97M-V": 63.1, "PW6B95-D3(BJ)": 54.3, "PBE0-D3(BJ)": 47.8, "r²SCAN-D4": 49.0}, {"member": "SnCl2 + SiH2I2 → SnClI + SiH2ClI", "ωB97M-V": 35.8, "PW6B95-D3(BJ)": 23.8, "PBE0-D3(BJ)": 22.5, "r²SCAN-D4": 28.5}, {"member": "SnCl2 + SiH4 → Sn(SiH3)Cl + HCl", "ωB97M-V": 144.5, "PW6B95-D3(BJ)": 131.9, "PBE0-D3(BJ)": 114.0, "r²SCAN-D4": 114.4}, {"member": "SnCl2 + SiHCl3 → Sn(SiCl3)Cl + HCl", "ωB97M-V": 141.5, "PW6B95-D3(BJ)": 126.6, "PBE0-D3(BJ)": 111.3, "r²SCAN-D4": 113.0}], "agreement": {"margin": 4.0, "all methods": {"on_each_member's_sign": {"agree": 17, "disagree": 1, "too_close_to_tell": 2}, "on_each_pair's_order": {"agree": 169, "disagree": 7, "too_close_to_tell": 14}}, "PW6B95-D3(BJ) against ωB97M-V": {"on_each_member's_sign": {"agree": 18, "disagree": 0, "too_close_to_tell": 2}, "on_each_pair's_order": {"agree": 179, "disagree": 1, "too_close_to_tell": 10}, "mean_difference": -6.23, "mean_absolute_difference_as_percent_of_the_mean_size": 12.0, "mean_absolute_difference_in_changes_between_members_as_percent_of_their_mean_size": 10.6}, "PBE0-D3(BJ) against ωB97M-V": {"on_each_member's_sign": {"agree": 17, "disagree": 1, "too_close_to_tell": 2}, "on_each_pair's_order": {"agree": 169, "disagree": 4, "too_close_to_tell": 17}, "mean_difference": -12.4, "mean_absolute_difference_as_percent_of_the_mean_size": 21.1, "mean_absolute_difference_in_changes_between_members_as_percent_of_their_mean_size": 19.2}, "r²SCAN-D4 against ωB97M-V": {"on_each_member's_sign": {"agree": 17, "disagree": 1, "too_close_to_tell": 2}, "on_each_pair's_order": {"agree": 172, "disagree": 6, "too_close_to_tell": 12}, "mean_difference": -12.0, "mean_absolute_difference_as_percent_of_the_mean_size": 20.1, "mean_absolute_difference_in_changes_between_members_as_percent_of_their_mean_size": 18.9}}}]}